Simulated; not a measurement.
{"series": "Wet etching by water, helped by NH₃, with 3 further water molecules: M(OH)₂(H₂O)–AsH₂", "what_changes": "the element M", "about": "These values are gathered from the members' own records, and the series may have further members that aren't given here. A pair of members is compared in the methods that have both. The methods disagree on it if two put it in opposite orders, each by more than any stated margin, and it's otherwise too close to tell if one is within that margin. Signs are counted likewise. A percentage is null where the mean size is within the margin. Agreement between methods doesn't show that they're right.", "quantities": [{"quantity": "the free-energy barrier at 25 °C, in kJ/mol, as the largest rise from the separate reactants, their complex or an intermediate", "methods_and_checks": ["Each cluster is a free molecule, whose name gives the bond that breaks after a dash, or as atoms 1 and 2 of its SMILES, and one step's rate isn't a film's etch rate. The functionals' values are def2-TZVPD single points by PySCF 2.15.1, in SMD water unless another continuum is named, on B3LYP-D4's structures, which a learned potential proposed, and with B3LYP-D4's vibrations. Any CCSD(T) is Psi4 1.11's DLPNO, with MP2's correction to the basis limit and ωB97M-V's solvation. The separate reactants are the cluster alone, and the etchant with its waters, each at 1 mol/L but for water, which is pure. Every method's barrier is along the path whose top is the lowest found by ωB97M-V, though it may start from a minimum beside that path, and every method's highest free energy is on that same path, which needn't be the lowest by the other methods. These calculations missed their check against measurements. ωB97M-V's barriers are 13 kJ/mol (17%) off on average for molecules in water, and order 49 of 53 clearly different pairs rightly, but its differences are about as far off as the measured ones are large. Against films' etch rates it's 27 kJ/mol (30%) off for Si, Ge and their compounds, and 44 (54%) too low for metals' oxides. It orders only 24 of 35 clear pairs of films rightly, and wrongly makes nitride faster than silica in dilute HF, and Ge slower than Si in H₂O₂.", "A metal starts with at most four neighbours here, fewer than it has in many solids, and so may react far more easily than its film. Its levels include its uptake of water, which is taken to be fast, so they aren't like for like with a nonmetal's. It can take up only the case's own few waters, which it shares with any second metal, so it may still have too few.", "Water's own path also runs in such a bath, so a barrier above water's doesn't mean that this etchant slows the step."], "members": [{"member": "Ga(OH)₂(H₂O)–AsH₂", "note": "Hydrolysis. Its record lists a doubt.", "ωB97M-V": 90.2, "PBE0-D3(BJ)": 84.8, "r²SCAN-D4": 81.6, "LC-ωPBE-D3(BJ)": 77.0, "ωB97M-V in C-PCM": 109.5}, {"member": "In(OH)₂(H₂O)–AsH₂", "note": "Binding first.", "ωB97M-V": 110.9, "PBE0-D3(BJ)": 106.5, "r²SCAN-D4": 95.0, "LC-ωPBE-D3(BJ)": 94.0, "ωB97M-V in C-PCM": 124.1}], "agreement": {"margin": 4.0, "all methods": {"on_each_member's_sign": {"agree": 2, "disagree": 0}, "on_each_pair's_order": {"agree": 1, "disagree": 0}}, "PBE0-D3(BJ) against ωB97M-V": {"on_each_member's_sign": {"agree": 2, "disagree": 0}, "on_each_pair's_order": {"agree": 1, "disagree": 0}, "mean_difference": -4.9, "mean_absolute_difference_as_percent_of_the_mean_size": 4.9, "mean_absolute_difference_in_changes_between_members_as_percent_of_their_mean_size": 4.8}, "r²SCAN-D4 against ωB97M-V": {"on_each_member's_sign": {"agree": 2, "disagree": 0}, "on_each_pair's_order": {"agree": 1, "disagree": 0}, "mean_difference": -12.3, "mean_absolute_difference_as_percent_of_the_mean_size": 12.2, "mean_absolute_difference_in_changes_between_members_as_percent_of_their_mean_size": 35.3}, "LC-ωPBE-D3(BJ) against ωB97M-V": {"on_each_member's_sign": {"agree": 2, "disagree": 0}, "on_each_pair's_order": {"agree": 1, "disagree": 0}, "mean_difference": -15.1, "mean_absolute_difference_as_percent_of_the_mean_size": 15.0, "mean_absolute_difference_in_changes_between_members_as_percent_of_their_mean_size": 17.9}, "ωB97M-V in C-PCM against ωB97M-V": {"on_each_member's_sign": {"agree": 2, "disagree": 0}, "on_each_pair's_order": {"agree": 1, "disagree": 0}, "mean_difference": 16.2, "mean_absolute_difference_as_percent_of_the_mean_size": 16.2, "mean_absolute_difference_in_changes_between_members_as_percent_of_their_mean_size": 29.5}}}, {"quantity": "the path's highest free energy above the separate reactants at 25 °C, in kJ/mol", "methods_and_checks": ["Each cluster is a free molecule, whose name gives the bond that breaks after a dash, or as atoms 1 and 2 of its SMILES, and one step's rate isn't a film's etch rate. The functionals' values are def2-TZVPD single points by PySCF 2.15.1, in SMD water unless another continuum is named, on B3LYP-D4's structures, which a learned potential proposed, and with B3LYP-D4's vibrations. Any CCSD(T) is Psi4 1.11's DLPNO, with MP2's correction to the basis limit and ωB97M-V's solvation. The separate reactants are the cluster alone, and the etchant with its waters, each at 1 mol/L but for water, which is pure. Every method's barrier is along the path whose top is the lowest found by ωB97M-V, though it may start from a minimum beside that path, and every method's highest free energy is on that same path, which needn't be the lowest by the other methods. These calculations missed their check against measurements. ωB97M-V's barriers are 13 kJ/mol (17%) off on average for molecules in water, and order 49 of 53 clearly different pairs rightly, but its differences are about as far off as the measured ones are large. Against films' etch rates it's 27 kJ/mol (30%) off for Si, Ge and their compounds, and 44 (54%) too low for metals' oxides. It orders only 24 of 35 clear pairs of films rightly, and wrongly makes nitride faster than silica in dilute HF, and Ge slower than Si in H₂O₂.", "A metal starts with at most four neighbours here, fewer than it has in many solids, and so may react far more easily than its film. Its levels include its uptake of water, which is taken to be fast, so they aren't like for like with a nonmetal's. It can take up only the case's own few waters, which it shares with any second metal, so it may still have too few.", "Water's own path also runs in such a bath, so a barrier above water's doesn't mean that this etchant slows the step."], "members": [{"member": "Ga(OH)₂(H₂O)–AsH₂", "ωB97M-V": 67.4, "PBE0-D3(BJ)": 54.0, "r²SCAN-D4": 50.7, "LC-ωPBE-D3(BJ)": 50.1, "ωB97M-V in C-PCM": 77.5}, {"member": "In(OH)₂(H₂O)–AsH₂", "ωB97M-V": 89.8, "PBE0-D3(BJ)": 75.9, "r²SCAN-D4": 65.0, "LC-ωPBE-D3(BJ)": 70.0, "ωB97M-V in C-PCM": 90.8}], "agreement": {"margin": 4.0, "all methods": {"on_each_member's_sign": {"agree": 2, "disagree": 0}, "on_each_pair's_order": {"agree": 1, "disagree": 0}}, "PBE0-D3(BJ) against ωB97M-V": {"on_each_member's_sign": {"agree": 2, "disagree": 0}, "on_each_pair's_order": {"agree": 1, "disagree": 0}, "mean_difference": -13.6, "mean_absolute_difference_as_percent_of_the_mean_size": 17.4, "mean_absolute_difference_in_changes_between_members_as_percent_of_their_mean_size": 2.2}, "r²SCAN-D4 against ωB97M-V": {"on_each_member's_sign": {"agree": 2, "disagree": 0}, "on_each_pair's_order": {"agree": 1, "disagree": 0}, "mean_difference": -20.8, "mean_absolute_difference_as_percent_of_the_mean_size": 26.4, "mean_absolute_difference_in_changes_between_members_as_percent_of_their_mean_size": 36.2}, "LC-ωPBE-D3(BJ) against ωB97M-V": {"on_each_member's_sign": {"agree": 2, "disagree": 0}, "on_each_pair's_order": {"agree": 1, "disagree": 0}, "mean_difference": -18.6, "mean_absolute_difference_as_percent_of_the_mean_size": 23.6, "mean_absolute_difference_in_changes_between_members_as_percent_of_their_mean_size": 11.2}, "ωB97M-V in C-PCM against ωB97M-V": {"on_each_member's_sign": {"agree": 2, "disagree": 0}, "on_each_pair's_order": {"agree": 1, "disagree": 0}, "mean_difference": 5.55, "mean_absolute_difference_as_percent_of_the_mean_size": 7.1, "mean_absolute_difference_in_changes_between_members_as_percent_of_their_mean_size": 40.6}}}]}